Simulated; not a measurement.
{"material": "C2/m Hf₂Te(001) on P-3m1 HfS₂(0001)", "family": "metals on semiconductors and insulators", "design": {"substrate": "HfS2", "film": "Hf2Te", "fit": 1}, "method": "One abrupt interface between two stoichiometric slabs in vacuum, at 0 K, with the film strained to the substrate. Indices are on the axes of each space group's standard setting. Each crystal was relaxed beforehand in r²SCAN+rVV10 in VASP. The learned potential PET-MAD ranked its faces and endings, and with D3 chose the arrangement, and but for magnetic metals and some other magnets set the film's thinning and inner displacements and each slab's far face, which DFT holds as they are. r²SCAN+rVV10 in our DFT code (PAW, 480 eV, dipole correction) relaxed up to 6 Å on each side of the interface, and the same atoms of each slab alone, for up to three pairs of endings. The values are those of the pair with the highest work of separation less the cost of its two cuts, which is the potential's less what the bare slabs gain in DFT. Band edges are those of the unstrained bulk crystals in HSE06, plus any spin–orbit shift from r²SCAN in VASP, lined up by the atoms' potentials in each slab's middle, and followed to the interface along any field there.", "check_against_measurements": {"summary": "The barriers were compared with published measurements on 249 pairs, whatever face was measured and with a pair's two barriers related by its measured gap, and were 0.45 eV off for electrons and 0.53 for holes (root mean square), with the largest misses on wide gaps. Their differences between two substrates under one metal beat predicting none, though for electrons only narrowly without the gaps of over 5 eV, but those between two metals on one substrate didn't: they were 0.44 eV off against 0.38, though 70% of those measured at 0.2 eV or more had the right sign. The works were compared with those of 62 pairs, mostly from liquid drops on ceramics or glass and then raised by 28% (the median by which the solid metals' calculated surface energies exceed their liquids' measured surface tensions), and were 0.76 J/m² too high on average, most of all on nitrides, SiC and diamond, and their differences were worse than predicting none (1.04 against 0.54 J/m²). The dipole is unchecked. Where two metals' barriers were calculated to differ by 0.65 eV or more, the measured difference was typically a third of that, so a ranking of metals is the calculation's, and may not hold in real contacts. The 25 electron barriers that were calculated at 0.6 eV or less, with 1.5 eV or more for holes, were 0.5 eV too low on average. About a fifth of the library was added after this comparison: most of its magnets, ordered alloys and semimetals, every crystal of over 24 atoms, and those with Pr, Nd or a noble gas. Eleven electron barriers with those metals, seven of them Cr's, were then 0.77 eV off, or 0.43 without Cr on BN, which was 2.2 eV too low. Three more were stopped unfinished.", "properties": {"electron barrier": {"bar": "missed, with an error in a change of substrate of 0.63 eV, against a bar of 0.40 and 1.31 for predicting no change", "least_change_taken_as_resolved": "0.65 eV"}, "hole barrier": {"bar": "missed, with an error in a change of substrate of 0.80 eV, against a bar of 0.40 and 1.71 for predicting no change", "least_change_taken_as_resolved": "0.8 eV"}}, "failed": {"a barrier's change between two metals on one substrate": "an error of 0.44 eV, against a bar of 0.40 and 0.38 for predicting no change", "work of separation": "an error in a change of 1.04 J/m², against a bar of 0.45 and 0.54 for predicting no change"}}, "known_limit": "Against measurements of liquid metals on crystals with a gap, this method's works of separation did worse than predicting no change. They are those of ideal, clean faces, and can be many times the measured ones, above all on diamond, SiC and nitrides.", "warnings": ["Nothing tests how far the two crystals would react in time, or whether this interface could be grown. Other faces, endings or oxygen contents can give very different values."], "caution": "Some of these results are doubtful; see the notes after them.", "substrate": {"formula": "HfS2", "space_group": "P-3m1", "lattice_lengths_A": [3.63, 3.63, 5.885], "face": "(0001)", "cells_in_the_ending": 1, "outer_planes_before_relaxing": "S, Hf at 1.4 Å, S at 2.9 Å", "on_the_relaxed_bare_face": "each element's outermost atom lies at a depth of 0.0 Å for S and 1.4 Å for Hf", "hse06_gap_eV": 1.85, "r2scan_rvv10_gap_without_spin_orbit_coupling_eV": 1.33, "spin_orbit_coupling_included": true, "bare_ionisation_energy_eV": 6.81, "bare_electron_affinity_eV": 4.96}, "film": {"formula": "Hf2Te", "space_group": "C2/m", "lattice_lengths_A": [15.157, 3.735, 10.036], "face": "(001)", "cells_in_the_ending": 1, "outer_planes_before_relaxing": "HfTe, Te at 0.7 Å, Hf at 2.2 Å, Hf at 2.6 Å", "on_the_relaxed_bare_face": "each element's outermost atom lies at a depth of 0.0 Å for Te and 0.3 Å for Hf", "note": "The lattice lengths are the unstrained crystal's, and the bare levels the strained film's.", "bare_work_function_eV": 3.41}, "fit": "3 cells of Hf₂Te(001) on 7 of HfS₂(0001), with [010] along [11-20], in 79.9 Å² and 156 atoms; the film is strained by −2.8% and −3.2% in the plane and +2.0% along its normal", "values": {"electron_barrier_eV": 0.23, "hole_barrier_eV": 1.62, "work_of_separation_J_per_m2": 0.77, "shortest_distance_across_A": 2.67, "interface_dipole_eV": -1.78}, "standard_errors": {"electron_barrier_eV": 0.2, "hole_barrier_eV": 0.2, "interface_dipole_eV": 0.2}, "definitions": {"electron_barrier_eV": "The substrate's conduction edge less the Fermi level.", "hole_barrier_eV": "The Fermi level less the substrate's valence edge.", "work_of_separation_J_per_m2": "The energy to part the interface into two relaxed slabs, with the film still strained.", "shortest_distance_across_A": "The shortest distance between an atom of the substrate and one of the film.", "interface_dipole_eV": "How far joining raises the film's levels against the substrate's, from where a common vacuum level puts them.", "standard_errors": "Rough allowances for tied endings, a field in a slab, charge in r²SCAN's bands or a semimetal's gap on the k-mesh. They aren't statistical, and leave out the method's own error."}, "search": ["the learned potential PET-MAD, with D3's dispersion, relaxed 32 placings, and has a work of separation of 0.91 J/m² for this one", "HfS₂ ends, before relaxing and in one cell of its face, in S, Hf at 1.4 Å, S at 2.9 Å", "Hf₂Te ends, before relaxing and in one cell of its face, in HfTe, Te at 0.7 Å, Hf at 2.2 Å, Hf at 2.6 Å"], "other_endings": [], "bonding": "shortest distance across 2.67 Å (Hf–S, the film's atom first); contacts within 1.17 times their covalent radii and 0.7 Å of both atoms' shortest: Hf–S 5.0 per nm² at 2.67–2.73 Å", "structure": {"cell_A": [[3.63, 0.0, 0.0], [-1.815, 22.005, 0.0], [0.0, 0.0, 56.0]], "symbols": "S Hf S S Hf S S Hf S S Hf S S Hf S S Hf S S Hf S S Hf S S Hf S S Hf S S Hf S S Hf S S Hf S S Hf S S Hf S S Hf S S Hf S S Hf S S Hf S S Hf S S Hf S S Hf S S Hf S S Hf S S Hf S S Hf S S Hf S S Hf S Hf Te Te Hf Hf Hf Hf Hf Hf Te Te Hf Hf Te Te Hf Hf Hf Hf Hf Hf Te Te Hf Hf Te Te Hf Hf Hf Hf Hf Hf Te Te Hf Hf Te Te Hf Hf Hf Hf Hf Hf Te Te Hf Hf Te Te Hf Hf Hf Hf Hf Hf Te Te Hf Hf Te Te Hf Hf Hf Hf Hf Hf Te Te Hf", "substrate_atoms": 84, "positions_from_the_learned_potential_A": [[1.81, 1.04, 7.45], [1.81, 21.99, 8.89], [-0.0, 2.09, 10.32], [1.81, 1.05, 13.33], [0.0, 0.0, 14.77], [-0.0, 2.1, 16.2], [1.81, 1.05, 19.22], [0.0, 0.0, 20.65], [-0.0, 2.1, 22.09], [1.81, 1.14, 25.29], [1.81, 21.94, 26.58], [-0.0, 1.98, 28.29], [-0.0, 4.18, 7.45], [1.81, 3.13, 8.89], [1.81, 5.23, 10.32], [-0.0, 4.19, 13.33], [1.81, 3.14, 14.77], [1.81, 5.24, 16.2], [-0.0, 4.19, 19.22], [1.81, 3.14, 20.65], [1.81, 5.24, 22.09], [0.0, 4.16, 25.33], [1.82, 3.2, 26.78], [1.82, 5.36, 28.12], [1.81, 7.33, 7.45], [-0.01, 6.27, 8.89], [-0.0, 8.38, 10.32], [1.81, 7.33, 13.33], [-0.0, 6.29, 14.77], [-0.0, 8.38, 16.2], [1.81, 7.33, 19.22], [-0.0, 6.29, 20.65], [-0.0, 8.38, 22.09], [1.82, 7.31, 25.16], [0.0, 6.32, 26.62], [0.0, 8.57, 28.07], [-0.0, 10.47, 7.45], [1.81, 9.42, 8.89], [1.81, 11.52, 10.32], [-0.0, 10.48, 13.33], [1.81, 9.43, 14.77], [1.81, 11.53, 16.2], [-0.0, 10.48, 19.22], [1.81, 9.43, 20.65], [1.81, 11.53, 22.09], [0.0, 10.4, 24.92], [1.82, 9.5, 26.41], [1.82, 11.68, 27.61], [1.81, 13.61, 7.45], [-0.01, 12.56, 8.89], [-0.0, 14.66, 10.32], [1.81, 13.62, 13.33], [-0.0, 12.57, 14.77], [-0.0, 14.67, 16.2], [1.81, 13.62, 19.22], [-0.0, 12.57, 20.65], [-0.0, 14.67, 22.09], [1.82, 13.72, 24.76], [0.0, 12.63, 26.13], [0.0, 14.64, 27.73], [-0.0, 16.76, 7.45], [1.81, 15.7, 8.89], [1.81, 17.81, 10.32], [-0.0, 16.77, 13.33], [1.81, 15.72, 14.77], [1.81, 17.81, 16.2], [-0.0, 16.77, 19.22], [1.81, 15.72, 20.65], [1.81, 17.81, 22.09], [0.0, 16.86, 24.96], [1.82, 15.7, 26.29], [1.82, 17.69, 27.98], [1.81, 19.9, 7.45], [-0.01, 18.85, 8.89], [-0.0, 20.95, 10.32], [1.81, 19.91, 13.33], [-0.0, 18.86, 14.77], [-0.0, 20.96, 16.2], [1.81, 19.91, 19.22], [-0.0, 18.86, 20.65], [-0.0, 20.96, 22.09], [1.82, 19.92, 25.12], [0.0, 18.84, 26.51], [-0.0, 20.9, 28.03], [1.81, 10.01, 48.19], [0.0, 7.88, 48.55], [0.0, 12.14, 47.87], [1.82, 7.26, 46.25], [0.0, 9.66, 45.88], [1.82, 12.06, 45.5], [0.01, 7.21, 43.87], [1.82, 9.61, 43.48], [0.0, 12.06, 43.11], [1.82, 7.18, 41.57], [1.82, 11.4, 40.92], [0.0, 9.22, 40.81], [1.82, 10.17, 38.31], [0.0, 7.99, 38.2], [0.0, 12.21, 37.56], [1.82, 7.34, 36.02], [0.0, 9.77, 35.65], [1.82, 12.16, 35.26], [0.0, 7.34, 33.62], [1.82, 9.72, 33.24], [0.0, 12.15, 32.9], [1.82, 7.26, 31.29], [1.82, 11.46, 30.73], [0.0, 9.31, 30.62], [0.0, 17.34, 48.19], [1.82, 15.22, 48.55], [1.82, 19.48, 47.87], [0.0, 14.59, 46.25], [1.82, 17.0, 45.88], [0.0, 19.4, 45.5], [1.82, 14.55, 43.87], [0.01, 16.95, 43.48], [1.82, 19.39, 43.11], [0.0, 14.52, 41.57], [0.0, 18.74, 40.92], [1.82, 16.56, 40.81], [0.01, 17.5, 38.31], [1.82, 15.32, 38.2], [1.82, 19.54, 37.56], [0.0, 14.67, 36.02], [1.82, 17.11, 35.65], [0.0, 19.5, 35.26], [1.82, 14.69, 33.62], [0.0, 17.09, 33.21], [1.82, 19.51, 32.91], [0.0, 14.69, 31.29], [0.0, 18.88, 30.77], [1.82, 16.76, 30.48], [0.0, 2.67, 48.19], [1.82, 0.55, 48.55], [1.82, 4.81, 47.87], [1.82, 21.93, 46.25], [1.82, 2.33, 45.88], [0.0, 4.73, 45.5], [0.01, 21.88, 43.87], [0.01, 2.28, 43.48], [1.82, 4.72, 43.11], [1.82, 21.85, 41.57], [0.0, 4.07, 40.92], [1.82, 1.89, 40.81], [0.01, 2.84, 38.31], [1.82, 0.65, 38.2], [1.82, 4.87, 37.56], [0.0, 0.0, 36.02], [1.82, 2.44, 35.65], [0.0, 4.83, 35.26], [1.82, 0.03, 33.62], [0.0, 2.4, 33.21], [1.82, 4.81, 32.93], [0.0, 0.02, 31.28], [0.0, 4.18, 30.79], [1.82, 2.04, 30.33]], "relaxed_positions_A": [[1.81, 1.04, 7.45], [1.81, 21.99, 8.89], [-0.0, 2.09, 10.32], [1.81, 1.05, 13.33], [0.0, 0.0, 14.77], [0.0, 2.1, 16.2], [1.81, 1.05, 19.22], [0.0, 0.0, 20.65], [0.0, 2.1, 22.09], [1.82, 1.11, 25.3], [1.82, 21.92, 26.61], [0.0, 1.99, 28.31], [-0.0, 4.18, 7.45], [1.81, 3.13, 8.89], [1.81, 5.23, 10.32], [0.0, 4.19, 13.33], [1.81, 3.14, 14.77], [1.81, 5.24, 16.2], [0.0, 4.19, 19.22], [1.81, 3.14, 20.65], [1.81, 5.24, 22.09], [0.0, 4.15, 25.29], [1.82, 3.19, 26.77], [1.82, 5.33, 28.14], [1.81, 7.33, 7.45], [-0.01, 6.27, 8.89], [-0.0, 8.38, 10.32], [1.81, 7.33, 13.33], [0.0, 6.29, 14.77], [0.0, 8.38, 16.2], [1.81, 7.33, 19.22], [0.0, 6.29, 20.65], [0.0, 8.38, 22.09], [1.82, 7.28, 25.18], [0.0, 6.27, 26.64], [0.0, 8.54, 28.08], [-0.0, 10.47, 7.45], [1.81, 9.42, 8.89], [1.81, 11.52, 10.32], [0.0, 10.48, 13.33], [1.81, 9.43, 14.77], [1.81, 11.53, 16.2], [0.0, 10.48, 19.22], [1.81, 9.43, 20.65], [1.81, 11.53, 22.09], [0.0, 10.37, 24.94], [1.82, 9.48, 26.42], [1.82, 11.66, 27.64], [1.81, 13.61, 7.45], [-0.01, 12.56, 8.89], [-0.0, 14.66, 10.32], [1.81, 13.62, 13.33], [0.0, 12.57, 14.77], [0.0, 14.67, 16.2], [1.81, 13.62, 19.22], [0.0, 12.57, 20.65], [0.0, 14.67, 22.09], [1.82, 13.68, 24.78], [0.0, 12.62, 26.18], [0.0, 14.63, 27.73], [-0.0, 16.76, 7.45], [1.81, 15.7, 8.89], [1.81, 17.81, 10.32], [0.0, 16.77, 13.33], [1.81, 15.72, 14.77], [1.81, 17.81, 16.2], [0.0, 16.77, 19.22], [1.81, 15.72, 20.65], [1.81, 17.81, 22.09], [0.0, 16.85, 24.98], [1.82, 15.7, 26.31], [1.82, 17.64, 28.02], [1.81, 19.9, 7.45], [-0.01, 18.85, 8.89], [-0.0, 20.95, 10.32], [1.81, 19.91, 13.33], [0.0, 18.86, 14.77], [0.0, 20.96, 16.2], [1.81, 19.91, 19.22], [0.0, 18.86, 20.65], [0.0, 20.96, 22.09], [1.82, 19.89, 25.15], [0.0, 18.83, 26.55], [0.0, 20.88, 28.07], [1.81, 10.13, 48.27], [0.0, 8.01, 48.63], [-0.0, 12.27, 47.94], [1.82, 7.39, 46.33], [0.0, 9.79, 45.96], [1.82, 12.19, 45.58], [0.0, 7.34, 43.95], [1.82, 9.74, 43.55], [0.0, 12.18, 43.19], [1.82, 7.31, 41.65], [1.82, 11.53, 41.0], [0.0, 9.35, 40.89], [1.82, 10.3, 38.39], [0.0, 8.11, 38.28], [0.0, 12.33, 37.63], [1.82, 7.46, 36.09], [0.0, 9.9, 35.72], [1.82, 12.29, 35.33], [0.0, 7.41, 33.68], [1.82, 9.72, 33.27], [0.0, 12.14, 32.95], [1.82, 7.26, 31.37], [1.82, 11.48, 30.78], [0.0, 9.3, 30.65], [-0.0, 17.47, 48.27], [1.82, 15.34, 48.63], [1.81, 19.6, 47.94], [0.0, 14.72, 46.33], [1.82, 17.12, 45.96], [0.0, 19.52, 45.58], [1.82, 14.68, 43.95], [0.0, 17.07, 43.55], [1.82, 19.52, 43.19], [0.0, 14.65, 41.65], [0.0, 18.87, 41.0], [1.82, 16.68, 40.89], [0.0, 17.63, 38.39], [1.82, 15.45, 38.28], [1.82, 19.67, 37.63], [0.0, 14.8, 36.09], [1.82, 17.24, 35.72], [0.0, 19.63, 35.33], [1.82, 14.76, 33.67], [0.0, 17.1, 33.25], [1.82, 19.5, 32.99], [0.0, 14.69, 31.34], [0.0, 18.93, 30.83], [1.82, 16.77, 30.59], [-0.0, 2.8, 48.27], [1.82, 0.67, 48.63], [1.81, 4.93, 47.94], [1.82, 22.06, 46.33], [1.82, 2.45, 45.96], [0.0, 4.85, 45.58], [0.0, 22.01, 43.95], [0.0, 2.4, 43.55], [1.82, 4.85, 43.19], [1.82, 21.98, 41.65], [0.0, 4.2, 41.0], [1.82, 2.01, 40.89], [0.0, 2.96, 38.39], [1.82, 0.78, 38.28], [1.82, 5.0, 37.63], [0.0, 0.13, 36.09], [1.82, 2.57, 35.72], [0.0, 4.96, 35.33], [1.82, 0.1, 33.68], [0.0, 2.42, 33.28], [1.82, 4.79, 33.01], [0.0, 0.04, 31.34], [0.0, 4.19, 30.85], [1.82, 2.04, 30.35]], "largest_force_eV_per_A": 0.033}, "notes_on_the_results": {"warnings": ["The Fermi level has reached r²SCAN's own conduction band, whose carriers hold it back, so the barriers are less sure. The edges are read just behind the relaxed atoms."]}, "run_times": ["structure search with the learned potential PET-MAD and D3 (156 atoms): 170 s on 16 vCPUs (AMD EPYC).", "r²SCAN+rVV10 potentials and edges of a bulk crystal in our DFT code (3 atoms): 5 s on 16 vCPUs (AMD EPYC).", "HSE06 band edges of a bulk crystal in our DFT code (3 atoms): 8 s on 16 vCPUs (AMD EPYC).", "r²SCAN+rVV10 relaxation of a slab in our DFT code (156 atoms): 1,508 s on 60 vCPUs (Intel Xeon).", "r²SCAN+rVV10 single point of a slab in our DFT code (156 atoms): 424 s on 60 vCPUs (Intel Xeon).", "r²SCAN+rVV10 relaxation of a slab in our DFT code, 2 runs (72 to 84 atoms): 80 to 548 s each on 16 vCPUs (AMD EPYC, Intel Xeon).", "r²SCAN+rVV10 single point of a slab in our DFT code, 2 runs (72 to 84 atoms): 140 to 307 s each on 16 vCPUs (Intel Xeon).", "r²SCAN+rVV10 relaxation of a slab in our DFT code, with no result as it stopped with an error, 2 runs: 2,057 to 2,493 s each on 16 vCPUs (Intel Xeon)."]}